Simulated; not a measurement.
{"material": "P2₁/c Pd₇Se₂(001) on C2/m Al₂O₃(100)", "family": "metals on semiconductors and insulators", "design": {"substrate": "Al2O3 C2/m", "film": "Pd7Se2", "fit": 1}, "method": "One abrupt interface between two stoichiometric slabs in vacuum, at 0 K, with the film strained to the substrate. Indices are on the axes of each space group's standard setting. Each crystal was relaxed beforehand in r²SCAN+rVV10 in VASP. The learned potential PET-MAD ranked its faces and endings, and with D3 chose the arrangement, and but for magnetic metals and some other magnets set the film's thinning and inner displacements and each slab's far face, which DFT holds as they are. r²SCAN+rVV10 in our DFT code (PAW, 480 eV, dipole correction) relaxed up to 6 Å on each side of the interface, and the same atoms of each slab alone, for up to three pairs of endings. The values are those of the pair with the highest work of separation less the cost of its two cuts, which is the potential's less what the bare slabs gain in DFT. Band edges are those of the unstrained bulk crystals in HSE06, plus any spin–orbit shift from r²SCAN in VASP, lined up by the atoms' potentials in each slab's middle, and followed to the interface along any field there.", "check_against_measurements": {"summary": "The barriers were compared with published measurements on 249 pairs, whatever face was measured and with a pair's two barriers related by its measured gap, and were 0.45 eV off for electrons and 0.53 for holes (root mean square), with the largest misses on wide gaps. Their differences between two substrates under one metal beat predicting none, though for electrons only narrowly without the gaps of over 5 eV, but those between two metals on one substrate didn't: they were 0.44 eV off against 0.38, though 70% of those measured at 0.2 eV or more had the right sign. The works were compared with those of 62 pairs, mostly from liquid drops on ceramics or glass and then raised by 28% (the median by which the solid metals' calculated surface energies exceed their liquids' measured surface tensions), and were 0.76 J/m² too high on average, most of all on nitrides, SiC and diamond, and their differences were worse than predicting none (1.04 against 0.54 J/m²). The dipole is unchecked. Where two metals' barriers were calculated to differ by 0.65 eV or more, the measured difference was typically a third of that, so a ranking of metals is the calculation's, and may not hold in real contacts. The 25 electron barriers that were calculated at 0.6 eV or less, with 1.5 eV or more for holes, were 0.5 eV too low on average. About a fifth of the library was added after this comparison: most of its magnets, ordered alloys and semimetals, every crystal of over 24 atoms, and those with Pr, Nd or a noble gas. Eleven electron barriers with those metals, seven of them Cr's, were then 0.77 eV off, or 0.43 without Cr on BN, which was 2.2 eV too low. Three more were stopped unfinished.", "properties": {"electron barrier": {"bar": "missed, with an error in a change of substrate of 0.63 eV, against a bar of 0.40 and 1.31 for predicting no change", "least_change_taken_as_resolved": "0.65 eV"}, "hole barrier": {"bar": "missed, with an error in a change of substrate of 0.80 eV, against a bar of 0.40 and 1.71 for predicting no change", "least_change_taken_as_resolved": "0.8 eV"}}, "failed": {"a barrier's change between two metals on one substrate": "an error of 0.44 eV, against a bar of 0.40 and 0.38 for predicting no change", "work of separation": "an error in a change of 1.04 J/m², against a bar of 0.45 and 0.54 for predicting no change"}}, "known_limit": "Against measurements of liquid metals on crystals with a gap, this method's works of separation did worse than predicting no change. They are those of ideal, clean faces, and can be many times the measured ones, above all on diamond, SiC and nitrides. Our DFT code often warns that a k-mesh, which is shifted off Γ, lacks the crystal's symmetry. For 107 bulk crystals with that warning, the HSE06 gaps were within 0.1 eV of VASP's. Its effect on the slabs is untested.", "warnings": ["Nothing tests how far the two crystals would react in time, or whether this interface could be grown. Other faces, endings or oxygen contents can give very different values."], "caution": "Some of these results are doubtful; see the notes after them.", "substrate": {"formula": "Al2O3", "space_group": "C2/m", "lattice_lengths_A": [11.754, 2.903, 5.61], "face": "(100)", "cells_in_the_ending": 1, "outer_planes_before_relaxing": "AlO₂, Al at 0.9 Å, O₂ at 2.0 Å", "on_the_relaxed_bare_face": "each element's outermost atom lies at a depth of 0.0 Å for O and 0.3 Å for Al", "hse06_gap_eV": 6.64, "r2scan_rvv10_gap_without_spin_orbit_coupling_eV": 5.57, "spin_orbit_coupling_included": false, "bare_ionisation_energy_eV": 7.94, "bare_electron_affinity_eV": 1.3}, "film": {"formula": "Pd7Se2", "space_group": "P2_1/c", "lattice_lengths_A": [5.568, 5.364, 9.458], "face": "(001)", "cells_in_the_ending": 1, "outer_planes_before_relaxing": "Pd, Pd at 0.7 Å, PdSe at 1.3 Å, Pd at 2.0 Å", "on_the_relaxed_bare_face": "each element's outermost atom lies at a depth of 0.0 Å for Pd and 0.5 Å for Se", "note": "The lattice lengths are the unstrained crystal's, and the bare levels the strained film's.", "bare_work_function_eV": 4.73}, "fit": "1 cell of Pd₇Se₂(001) on 2 of Al₂O₃(100), with [010] along [001], in 32.6 Å² and 107 atoms; the film is strained by +4.6% and +4.3% in the plane and −5.2% along its normal", "values": {"electron_barrier_eV": 2.91, "hole_barrier_eV": 3.73, "work_of_separation_J_per_m2": 0.71, "shortest_distance_across_A": 2.22, "interface_dipole_eV": 0.52}, "standard_errors": {}, "definitions": {"electron_barrier_eV": "The substrate's conduction edge less the Fermi level.", "hole_barrier_eV": "The Fermi level less the substrate's valence edge.", "work_of_separation_J_per_m2": "The energy to part the interface into two relaxed slabs, with the film still strained.", "shortest_distance_across_A": "The shortest distance between an atom of the substrate and one of the film.", "interface_dipole_eV": "How far joining raises the film's levels against the substrate's, from where a common vacuum level puts them."}, "search": ["the learned potential PET-MAD, with D3's dispersion, relaxed 32 placings of 2 pairs of endings, and has a work of separation of 0.84 J/m² for this one", "Al₂O₃ ends, before relaxing and in one cell of its face, in AlO₂, Al at 0.9 Å, O₂ at 2.0 Å", "Pd₇Se₂ ends, before relaxing and in one cell of its face, in Pd, Pd at 0.7 Å, PdSe at 1.3 Å, Pd at 2.0 Å"], "other_endings": ["in the same DFT with Pd₇Se₂ ending in Pd, PdSe at 0.6 Å, Pd at 1.3 Å, Pd at 2.1 Å, which ranks 0.32 J/m² behind: electron barrier 2.98 eV, hole barrier 3.66 eV, dipole +1.06 eV and work of separation 0.39 J/m², with a bare work function of 5.33 eV for Pd₇Se₂ and Pd–O nearest across (its joined cell's furthest atom, of Pd, moved 0.77 Å; less sure, for a rearranged bare slab)"], "bonding": "shortest distance across 2.22 Å (Pd–O, the film's atom first); contacts within 1.17 times their covalent radii and 0.7 Å of both atoms' shortest: Pd–O 3.1 per nm² at 2.22 Å, Pd–Al 3.1 per nm² at 2.88 Å", "structure": {"cell_A": [[0.0, 5.61, 0.0], [-5.806, 0.0, 0.0], [0.0, 0.0, 50.4]], "symbols": "O O Al Al O O Al Al O O O O Al Al O O Al Al O O O O Al Al O O Al Al O O O O Al Al O O Al Al O O O O Al Al O O Al Al O O O O Al Al O O Al Al O O O O Al Al O O Al Al O O O O Al Al O O Al Al O O Pd Se Pd Pd Pd Pd Se Pd Pd Pd Se Pd Pd Pd Pd Se Pd Pd Pd Se Pd Pd Pd Pd Se Pd Pd", "substrate_atoms": 80, "positions_from_the_learned_potential_A": [[-1.45, 1.14, 7.37], [-1.45, 4.31, 7.39], [-2.9, 5.53, 7.63], [-1.45, 2.72, 8.21], [-2.9, 2.7, 9.22], [-2.9, 5.56, 9.44], [-1.45, 5.52, 10.41], [-2.9, 2.8, 11.1], [-1.45, 3.97, 11.19], [-1.45, 1.45, 11.3], [-2.9, 2.64, 13.05], [-0.0, 0.11, 13.18], [-1.45, 1.28, 13.22], [-2.9, 4.16, 13.99], [-1.45, 4.11, 14.97], [-1.45, 1.41, 15.08], [-2.9, 1.36, 16.06], [-1.45, 4.23, 16.83], [-2.9, 5.41, 16.87], [-0.0, 2.88, 17.0], [-1.45, 4.06, 18.75], [-1.45, 1.53, 18.88], [-2.9, 2.71, 18.92], [-1.45, 5.59, 19.69], [-2.9, 5.54, 20.67], [-2.9, 2.83, 20.78], [-1.45, 2.78, 21.76], [-2.9, 0.05, 22.53], [-1.45, 1.23, 22.57], [-1.45, 4.31, 22.7], [-2.9, 5.48, 24.46], [-5.81, 2.97, 24.58], [-1.45, 4.14, 24.62], [-2.9, 1.42, 25.34], [-1.46, 1.37, 26.33], [-1.45, 4.25, 26.52], [-0.0, 4.21, 27.51], [-1.43, 1.39, 28.15], [-0.01, 2.62, 28.32], [-5.8, 0.17, 28.34], [-4.35, 1.14, 7.37], [-4.35, 4.31, 7.39], [-5.81, 5.53, 7.63], [-4.35, 2.72, 8.21], [-5.81, 2.7, 9.22], [-5.8, 5.56, 9.44], [-4.35, 5.52, 10.41], [-5.8, 2.8, 11.1], [-4.35, 3.97, 11.19], [-4.35, 1.45, 11.3], [-5.81, 2.64, 13.05], [-2.9, 0.11, 13.18], [-4.35, 1.28, 13.22], [0.0, 4.16, 13.99], [-4.35, 4.11, 14.97], [-4.35, 1.41, 15.08], [0.0, 1.36, 16.06], [-4.35, 4.23, 16.83], [0.0, 5.41, 16.87], [-2.9, 2.88, 17.0], [-4.35, 4.06, 18.75], [-4.35, 1.53, 18.88], [0.0, 2.71, 18.92], [-4.35, 5.59, 19.69], [0.0, 5.54, 20.67], [0.0, 2.83, 20.78], [-4.35, 2.78, 21.76], [0.0, 0.05, 22.53], [-4.35, 1.23, 22.57], [-4.35, 4.31, 22.7], [-5.8, 5.48, 24.46], [-2.9, 2.97, 24.57], [-4.35, 4.14, 24.62], [-5.81, 1.41, 25.36], [-4.35, 1.37, 26.33], [-4.35, 4.24, 26.52], [-2.9, 4.24, 27.5], [-4.38, 1.39, 28.15], [-2.89, 2.63, 28.3], [-2.9, 0.18, 28.41], [-0.17, 3.29, 41.84], [-2.07, 2.23, 43.03], [-1.02, 0.46, 41.72], [-3.14, 4.1, 41.93], [-3.91, 1.35, 41.59], [-1.88, 2.49, 40.0], [-4.99, 5.09, 40.44], [-2.59, 5.26, 39.55], [-4.62, 3.02, 39.16], [-0.23, 0.63, 38.46], [-2.71, 1.59, 37.93], [-1.2, 3.66, 37.72], [-3.85, 5.08, 37.19], [-4.59, 2.26, 36.38], [-1.43, 0.82, 35.84], [-5.72, 4.4, 35.63], [-2.41, 3.54, 35.2], [-4.05, 0.29, 34.57], [-0.04, 2.5, 33.95], [-2.47, 1.77, 33.35], [-0.94, 5.28, 33.29], [-3.76, 3.87, 32.82], [-4.43, 0.99, 31.87], [-1.08, 2.41, 31.38], [-5.53, 4.51, 31.2], [-2.07, 5.46, 30.84], [-3.57, 3.1, 30.35]], "relaxed_positions_A": [[-1.45, 1.14, 7.37], [-1.45, 4.31, 7.39], [-2.9, 5.53, 7.63], [-1.45, 2.72, 8.21], [-2.9, 2.7, 9.22], [-2.9, 5.56, 9.44], [-1.45, 5.52, 10.41], [-2.9, 2.8, 11.1], [-1.45, 3.97, 11.19], [-1.45, 1.45, 11.3], [-2.9, 2.64, 13.05], [0.0, 0.11, 13.18], [-1.45, 1.28, 13.22], [-2.9, 4.16, 13.99], [-1.45, 4.11, 14.97], [-1.45, 1.41, 15.08], [-2.9, 1.36, 16.06], [-1.45, 4.23, 16.83], [-2.9, 5.41, 16.87], [0.0, 2.88, 17.0], [-1.45, 4.06, 18.75], [-1.45, 1.53, 18.88], [-2.9, 2.71, 18.92], [-1.45, 5.59, 19.69], [-2.9, 5.54, 20.67], [-2.9, 2.83, 20.78], [-1.45, 2.78, 21.76], [-2.9, 0.05, 22.53], [-1.45, 1.23, 22.57], [-1.45, 4.31, 22.7], [-2.9, 5.49, 24.45], [-5.8, 2.97, 24.58], [-1.45, 4.14, 24.64], [-2.9, 1.41, 25.36], [-1.46, 1.37, 26.34], [-1.45, 4.24, 26.51], [0.01, 4.21, 27.52], [-1.42, 1.39, 28.18], [-0.0, 2.63, 28.31], [-5.8, 0.17, 28.34], [-4.35, 1.14, 7.37], [-4.35, 4.31, 7.39], [-5.81, 5.53, 7.63], [-4.35, 2.72, 8.21], [-5.81, 2.7, 9.22], [-5.8, 5.56, 9.44], [-4.35, 5.52, 10.41], [-5.8, 2.8, 11.1], [-4.35, 3.97, 11.19], [-4.35, 1.45, 11.3], [-5.81, 2.64, 13.05], [-2.9, 0.11, 13.18], [-4.35, 1.28, 13.22], [0.0, 4.16, 13.99], [-4.35, 4.11, 14.97], [-4.35, 1.41, 15.08], [0.0, 1.36, 16.06], [-4.35, 4.23, 16.83], [0.0, 5.41, 16.87], [-2.9, 2.88, 17.0], [-4.35, 4.06, 18.75], [-4.35, 1.53, 18.88], [0.0, 2.71, 18.92], [-4.35, 5.59, 19.69], [0.0, 5.54, 20.67], [0.0, 2.83, 20.78], [-4.35, 2.78, 21.76], [0.0, 0.05, 22.53], [-4.35, 1.23, 22.57], [-4.35, 4.31, 22.7], [-5.8, 5.49, 24.46], [-2.9, 2.97, 24.57], [-4.35, 4.14, 24.64], [-5.8, 1.41, 25.38], [-4.34, 1.37, 26.34], [-4.34, 4.24, 26.52], [-2.89, 4.24, 27.51], [-4.37, 1.39, 28.18], [-2.89, 2.64, 28.3], [-2.89, 0.18, 28.4], [-0.2, 3.24, 41.84], [-2.1, 2.18, 43.03], [-1.05, 0.41, 41.73], [-3.17, 4.05, 41.93], [-3.94, 1.3, 41.59], [-1.91, 2.44, 40.0], [-5.02, 5.04, 40.44], [-2.62, 5.21, 39.55], [-4.65, 2.97, 39.16], [-0.26, 0.59, 38.46], [-2.74, 1.54, 37.94], [-1.23, 3.61, 37.72], [-3.88, 5.03, 37.19], [-4.62, 2.21, 36.38], [-1.46, 0.77, 35.84], [-5.75, 4.35, 35.63], [-2.44, 3.49, 35.2], [-4.08, 0.27, 34.58], [-0.06, 2.48, 33.96], [-2.55, 1.76, 33.34], [-0.99, 5.3, 33.27], [-3.8, 3.88, 32.81], [-4.47, 0.99, 31.86], [-1.12, 2.44, 31.42], [-5.57, 4.5, 31.19], [-2.11, 5.46, 30.84], [-3.6, 3.12, 30.35]], "largest_force_eV_per_A": 0.061}, "notes_on_the_results": {"warnings": ["In the joined cell, through much of the slab of Pd₇Se₂, some distances between neighbours have changed by about 0.3 Å beyond any strain, so it may no longer have the structure that is named."]}, "run_times": ["structure search with the learned potential PET-MAD and D3 (107 atoms): 202 s on 16 vCPUs (Intel Xeon).", "r²SCAN+rVV10 potentials and edges of a bulk crystal in our DFT code (10 atoms): 5 s on 16 vCPUs (Intel Xeon).", "HSE06 band edges of a bulk crystal in our DFT code (10 atoms): 27 s on 16 vCPUs (Intel Xeon).", "r²SCAN+rVV10 relaxation of a slab in our DFT code, 5 runs (27 to 107 atoms): 49 to 755 s each on 16 vCPUs (AMD EPYC, Intel Xeon).", "r²SCAN+rVV10 single point of a slab in our DFT code, 5 runs (27 to 107 atoms): 44 to 242 s each on 16 vCPUs (Intel Xeon)."]}